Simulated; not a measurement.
{"formula": "Y6Ru5Pt", "space_group": "Immm", "property": "orbital make-up of the electronic states", "method": {"name": "r²SCAN, with Löwdin's projections of the states", "program": "our DFT code", "known_error": "In our tests on 61 crystals, our DFT code and VASP agreed within 0.05 eV on a centre and 1 point on a share nine times in ten, but another choice of orbitals often changes a share by 10 to 60% of itself, and typically moves a centre by 0.1 eV, or by 0.3 for an early metal's d and 0.7 for a metal's p."}, "notes": ["Our DFT code projects the states on free atoms' orbitals, made orthogonal by Löwdin's method, and our own script averages over energy, so counts and shares are approximate.", "A shell's centre is the mean energy of the middle 80% of its filled states, over all its element's atoms, and its marks are the means around their 10% and 90% points. Its count includes its share of the bonds, so a formally empty shell has one too.", "Energies are from the Fermi level, and states are counted down to −12 eV, or −17 for Y 4d. A shell may have gaps between its marks, so its centre is a mean and needn't be a level. Weight in a distant band can pull a mark far out, and the centre too.", "Densities of states are of both spins, and are converged to about 5%, except beside narrow peaks and in dips. Those at the Fermi level are averaged over about 0.1 eV, so beside a steep edge they take in its tail.", "The rest of the states lies in shells that aren't named, such as most elements' outer s, or in no orbital, as between the atoms. Most metals' empty p shells aren't projected on, so their neighbours' counts and shares take in part of that weight.", "The d shell of Y is wide enough to take in part of the neighbours' states, so its weight in the filled states and at the Fermi level can be too high.", "These states are calculated without spin–orbit coupling, which would split Pt 5d."], "values": {"filled_shells": {"Y 4d": {"electrons_per_atom": 2.0, "centre_eV": -1.94, "lower_mark_eV": -3.6, "upper_mark_eV": -0.5}, "Ru 4d": {"electrons_per_atom": 7.5, "centre_eV": -1.45, "lower_mark_eV": -2.6, "upper_mark_eV": -0.6}, "Pt 5d": {"electrons_per_atom": 9.0, "centre_eV": -3.47, "lower_mark_eV": -3.9, "upper_mark_eV": -2.0}}, "states_at_the_fermi_level_per_eV_per_atom": 0.5, "mean_states_per_eV_per_atom_in_ranges_from_the_fermi_level": {"−1.5 to 0 eV": 1.56, "−0.3 to 0 eV": 0.54, "0 to 0.3 eV": 0.48, "0 to 1.5 eV": 0.42}, "shares_at_the_fermi_level_percent": {"Ru 4d": 38, "Y 4d": 36, "Pt 5d": 2, "the rest": 23}, "states_at_the_fermi_level_per_eV_per_atom_of_its_element": {"Y 4d": 0.36, "Ru 4d": 0.46, "Pt 5d": 0.15}}, "structure": {"cell": {"a": 4.818, "b": 6.811, "c": 14.432}, "sites": [["Y", "4g", 0, 0.2454, 0], ["Y", "8l", 0, 0.2524, 0.3315], ["Ru", "2b", 0, 0.5, 0.5], ["Ru", "4i", 0, 0, 0.166], ["Ru", "4j", 0.5, 0, 0.3333], ["Pt", "2c", 0.5, 0.5, 0]], "relaxed_in": "r²SCAN", "starting_structure": "a guess, made by putting other elements into another crystal's structure, and relaxing or resizing it with learned potentials"}, "ground_state": {"method": "r²SCAN", "program": "our DFT code", "energy_above_hull_meV_per_atom": 20, "magnetic_order": "none"}, "notes_on_the_results": {"notes": ["Within 1.5 eV of the Fermi level the density of states, per eV and atom and averaged over about 0.1 eV, is highest (2.41) at −1.35 eV. It stays above half of that from −2.58 to −0.43 eV, which reaches beyond those 1.5 eV. Within 1.5 eV of the Fermi level it is lowest (0.25) at +0.75 eV."]}, "run_times": {"this_property": ["Our DFT code, r²SCAN single point with density of states (12 atoms, 8×8×8 k-mesh, 15×15×15 k-mesh for the density of states): 2.1 min on 16 vCPUs (Intel Xeon)."]}}